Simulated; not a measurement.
{"material": "Imma Zn₂SnO₄(010) [spinel (110)] on P2₁/c As₂Se₃(010)", "family": "junctions of semiconductors and insulators", "design": {"substrate": "As2Se3", "film": "Zn2SnO4", "fit": 1}, "method": "One abrupt interface between two stoichiometric slabs in vacuum, at 0 K, with the film strained to the substrate. Indices are on the axes of each space group's standard setting. Each crystal was relaxed beforehand in r²SCAN+rVV10 in VASP. The learned potential PET-MAD ranked its faces and endings, and with D3 chose the arrangement, and but for magnetic metals and some other magnets set the film's thinning and inner displacements and each slab's far face, which DFT holds as they are. r²SCAN+rVV10 in our DFT code (PAW, 480 eV, dipole correction) relaxed up to 6 Å on each side of the interface, and the same atoms of each slab alone, for up to three pairs of endings. The values are those of the pair with the highest work of separation less the cost of its two cuts, which is the potential's less what the bare slabs gain in DFT. Band edges are those of the unstrained bulk crystals in HSE06, plus any spin–orbit shift from r²SCAN in VASP, lined up by the atoms' potentials in each slab's middle, and followed to the interface along any field there.", "check_against_measurements": {"summary": "The valence offsets were compared with published measurements on 103 pairs, whatever face was measured, and the conduction offsets on 40, many of them derived from measured gaps. They were 0.91 and 0.93 eV off (root mean square). Half of the valence offsets were within 0.38 eV, but 19 missed by over 1 eV, and the worst by 3.9 eV. Sorted afterwards, those with a face that is said to be made neutral by a partly filled plane, or with a warning of a field, did no better than predicting no change, and those with a gap of over 6 eV were about 1.2 eV off. The work and the dipole are unchecked. About a fifth of the library was added after this comparison: most of its magnets, ordered alloys and semimetals, every crystal of over 24 atoms, and those with Pr, Nd or a noble gas.", "properties": {"valence offset": {"bar": "missed, with a mean error in a change of 0.92 eV, against a bar of 0.35 and 1.76 for predicting no change", "least_change_taken_as_resolved": "0.95 eV"}, "conduction offset": {"bar": "missed, with a mean error in a change of 0.70 eV, against a bar of 0.35 and 1.42 for predicting no change", "least_change_taken_as_resolved": "0.95 eV"}}}, "known_limit": "Our DFT code often warns that a k-mesh, which is shifted off Γ, lacks the crystal's symmetry. For 107 bulk crystals with that warning, the HSE06 gaps were within 0.1 eV of VASP's. Its effect on the slabs is untested.", "warnings": ["Zn₂SnO₄ is a small ordered cell, which stands for a crystal whose mixed atoms are usually disordered. Its gap and band edges may differ from a random one's by a few tenths of an eV.", "Nothing tests how far the two crystals would react in time, or whether this interface could be grown. Other faces, endings or oxygen contents can give very different values."], "caution": "Some of these results are doubtful; see the notes after them.", "substrate": {"formula": "As2Se3", "space_group": "P2_1/c", "lattice_lengths_A": [4.306, 9.982, 12.828], "face": "(010)", "cells_in_the_ending": 1, "outer_planes_before_relaxing": "Se₂, As₂Se at 1.0 Å, As₂Se at 2.2 Å, Se₂ at 3.0 Å", "on_the_relaxed_bare_face": "each element's outermost atom lies at a depth of 0.0 Å for Se and 0.8 Å for As", "hse06_gap_eV": 1.96, "r2scan_rvv10_gap_without_spin_orbit_coupling_eV": 1.47, "spin_orbit_coupling_included": true, "bare_ionisation_energy_eV": 5.66, "bare_electron_affinity_eV": 3.69}, "film": {"formula": "Zn2SnO4", "space_group": "Imma", "lattice_lengths_A": [5.984, 6.236, 8.66], "face": "(010)", "cells_in_the_ending": 1, "outer_planes_before_relaxing": "Sn₂O₄, Zn₄O₄ at 1.7 Å", "on_the_relaxed_bare_face": "each element's outermost atom lies at a depth of 0.0 Å for O, 0.2 Å for Sn and 1.5 Å for Zn", "note": "The lattice lengths are the unstrained crystal's, and the bare levels the strained film's.", "hse06_gap_eV": 2.82, "r2scan_rvv10_gap_without_spin_orbit_coupling_eV": 1.53, "spin_orbit_coupling_included": true, "bare_ionisation_energy_eV": 7.07, "bare_electron_affinity_eV": 4.26}, "fit": "2 cells of Zn₂SnO₄(010) on 2 of As₂Se₃(010), with [001] along [100], in 104.4 Å² and 324 atoms; the film is strained by +1.4% and −0.7% in the plane and +0.0% along its normal", "values": {"valence_offset_eV": -1.62, "conduction_offset_eV": -0.77, "work_of_separation_J_per_m2": 0.67, "shortest_distance_across_A": 1.83, "interface_dipole_eV": -0.21, "alignment": "staggered (type II), with the lower conduction edge in Zn₂SnO₄ and the higher valence edge in As₂Se₃"}, "standard_errors": {}, "definitions": {"valence_offset_eV": "The film's valence edge less the substrate's.", "conduction_offset_eV": "The film's conduction edge less the substrate's.", "work_of_separation_J_per_m2": "The energy to part the interface into two relaxed slabs, with the film still strained.", "shortest_distance_across_A": "The shortest distance between an atom of the substrate and one of the film.", "interface_dipole_eV": "How far joining raises the film's levels against the substrate's, from where a common vacuum level puts them."}, "search": ["the learned potential PET-MAD, with D3's dispersion, relaxed 32 placings of 2 pairs of endings, and has a work of separation of 0.64 J/m² for this one", "As₂Se₃ ends, before relaxing and in one cell of its face, in Se₂, As₂Se at 1.0 Å, As₂Se at 2.2 Å, Se₂ at 3.0 Å", "Zn₂SnO₄ ends, before relaxing and in one cell of its face, in Sn₂O₄, Zn₄O₄ at 1.7 Å", "Zn₂SnO₄'s indices are on its ordered cell's axes, and its (010) is the (110) face of its parent spinel"], "other_endings": ["in the same DFT with Zn₂SnO₄ ending in Zn₄O₄, Sn₂O₄ at 1.6 Å, which ranks 0.22 J/m² behind: valence offset −0.86 eV, conduction offset −0.01 eV, dipole +0.61 eV and work of separation 0.45 J/m², with a bare ionisation energy of 7.13 eV for Zn₂SnO₄ and Zn–Se nearest across (its joined cell's furthest atom, of Zn, moved 0.73 Å)"], "bonding": "shortest distance across 1.83 Å (O–As, the film's atom first); contacts within 1.17 times their covalent radii and 0.7 Å of both atoms' shortest: O–As 2.9 per nm² at 1.83–1.90 Å, Sn–Se 3.8 per nm² at 2.60–2.73 Å", "structure": {"cell_A": [[8.613, 0.0, 0.0], [-0.109, 12.122, 0.0], [0.0, 0.0, 64.0]], "symbols": "Se Se As As Se Se As As Se Se Se Se As As Se Se As As Se Se Se Se As As Se Se As As Se Se Se Se As As Se Se As As Se Se Se Se As As Se Se As As Se Se Se Se As As Se Se As As Se Se Se Se As As Se Se As As Se Se Se Se As As Se Se As As Se Se Se Se As As Se Se As As Se Se Se Se As As Se Se As As Se Se Zn Zn Zn Zn O O O O O O Sn Sn O O Zn Zn Zn Zn O O O O O O Sn Sn O O Zn Zn Zn Zn O O O O O O Sn Sn O O Zn Zn Zn Zn O O O O O O Sn Sn O O Zn Zn Zn Zn O O O O O O Sn Sn O O Zn Zn Zn Zn O O O O O O Sn Sn O O Zn Zn Zn Zn O O O O O O Sn Sn O O Zn Zn Zn Zn O O O O O O Sn Sn O O Zn Zn Zn Zn O O O O O O Sn Sn O O Zn Zn Zn Zn O O O O O O Sn Sn O O Zn Zn Zn Zn O O O O O O Sn Sn O O Zn Zn Zn Zn O O O O O O Sn Sn O O Zn Zn Zn Zn O O O O O O Sn Sn O O Zn Zn Zn Zn O O O O O O Sn Sn O O Zn Zn Zn Zn O O O O O O Sn Sn O O Zn Zn Zn Zn O O O O O O Sn Sn O O", "substrate_atoms": 100, "positions_from_the_learned_potential_A": [[2.31, 10.37, 7.77], [2.38, 4.96, 7.93], [3.85, 12.05, 8.62], [3.94, 3.3, 8.76], [0.33, 7.64, 8.82], [2.53, 1.57, 9.76], [1.75, 9.35, 9.85], [1.75, 6.02, 9.97], [0.17, 11.0, 10.68], [0.22, 4.33, 10.85], [4.12, 7.92, 12.75], [4.18, 1.18, 13.04], [2.62, 6.2, 13.6], [2.61, 2.86, 13.82], [1.81, 10.65, 13.87], [4.01, 4.59, 14.83], [0.4, 8.92, 14.87], [0.52, 0.13, 15.09], [1.97, 7.25, 15.65], [2.02, 1.86, 15.94], [2.17, 10.26, 17.75], [2.23, 4.88, 18.03], [3.68, 11.99, 18.59], [3.8, 3.2, 18.81], [0.18, 7.53, 18.86], [2.39, 1.47, 19.82], [1.59, 9.26, 19.86], [1.58, 5.93, 20.08], [0.02, 10.94, 20.65], [0.07, 4.2, 20.93], [4.12, 7.92, 22.74], [4.18, 1.18, 23.02], [2.62, 6.2, 23.58], [2.61, 2.86, 23.8], [1.81, 10.65, 23.85], [4.01, 4.59, 24.81], [0.4, 8.92, 24.86], [0.52, 0.13, 25.07], [1.97, 7.25, 25.64], [2.02, 1.86, 25.92], [2.46, 10.21, 27.93], [2.76, 5.16, 28.14], [4.01, 12.02, 28.61], [4.34, 3.48, 29.01], [0.35, 7.61, 29.45], [2.64, 1.52, 29.51], [1.97, 9.36, 30.13], [1.97, 5.95, 30.26], [0.48, 11.24, 30.77], [0.74, 3.81, 30.47], [6.62, 10.37, 7.77], [6.69, 4.96, 7.93], [8.16, 12.05, 8.62], [8.25, 3.3, 8.76], [4.64, 7.64, 8.82], [6.84, 1.57, 9.76], [6.05, 9.35, 9.85], [6.05, 6.02, 9.97], [4.48, 11.0, 10.68], [4.52, 4.33, 10.85], [8.43, 7.92, 12.75], [8.48, 1.18, 13.04], [6.92, 6.2, 13.6], [6.91, 2.86, 13.82], [6.11, 10.65, 13.87], [8.32, 4.59, 14.83], [4.71, 8.92, 14.87], [4.82, 0.13, 15.09], [6.28, 7.25, 15.65], [6.33, 1.86, 15.94], [6.48, 10.26, 17.75], [6.53, 4.88, 18.03], [7.99, 11.99, 18.59], [8.1, 3.2, 18.81], [4.49, 7.53, 18.86], [6.7, 1.47, 19.82], [5.9, 9.26, 19.86], [5.89, 5.93, 20.08], [4.33, 10.94, 20.65], [4.38, 4.2, 20.93], [8.43, 7.92, 22.74], [8.48, 1.18, 23.02], [6.92, 6.2, 23.58], [6.91, 2.86, 23.8], [6.11, 10.65, 23.85], [8.32, 4.59, 24.81], [4.71, 8.92, 24.86], [4.82, 0.13, 25.07], [6.28, 7.25, 25.64], [6.33, 1.86, 25.92], [6.59, 10.19, 27.88], [6.48, 5.04, 28.26], [8.03, 11.85, 28.46], [7.98, 3.31, 28.34], [4.77, 7.6, 30.44], [6.82, 1.55, 29.57], [6.22, 9.53, 30.85], [6.54, 5.08, 31.59], [4.34, 11.1, 30.88], [4.32, 4.01, 31.4], [6.55, 11.29, 55.99], [6.64, 2.2, 56.0], [3.68, 9.76, 55.8], [0.92, 0.7, 55.8], [8.48, 11.25, 56.23], [4.63, 11.33, 56.22], [8.56, 2.25, 56.23], [4.71, 2.15, 56.23], [6.52, 0.69, 54.69], [6.69, 9.77, 54.69], [4.46, 0.68, 54.85], [0.15, 9.78, 54.85], [2.43, 0.68, 54.65], [2.17, 9.78, 54.65], [2.33, 2.2, 53.14], [2.25, 11.29, 53.15], [7.67, 0.68, 53.11], [5.55, 9.78, 53.11], [4.43, 2.08, 53.2], [0.23, 2.32, 53.2], [4.34, 11.41, 53.2], [0.15, 11.18, 53.2], [2.15, 9.78, 51.73], [2.45, 0.69, 51.73], [0.11, 9.78, 51.64], [4.5, 0.69, 51.64], [6.68, 9.78, 51.53], [6.53, 0.68, 51.53], [6.55, 11.29, 50.09], [6.63, 2.2, 50.08], [3.21, 9.78, 50.09], [1.4, 0.69, 50.09], [0.09, 11.19, 50.08], [4.4, 11.4, 50.08], [0.17, 2.31, 50.08], [4.49, 2.09, 50.08], [6.53, 0.69, 48.64], [6.74, 3.72, 48.64], [4.5, 0.69, 48.53], [0.16, 3.72, 48.53], [2.46, 0.69, 48.42], [2.2, 3.72, 48.42], [2.33, 2.2, 46.97], [2.25, 11.29, 46.97], [7.6, 0.69, 46.97], [5.62, 9.78, 46.97], [4.48, 2.09, 46.97], [0.18, 2.31, 46.97], [4.39, 11.4, 46.97], [0.1, 11.18, 46.97], [2.15, 9.78, 45.52], [2.46, 0.69, 45.52], [0.11, 9.78, 45.41], [4.5, 0.69, 45.41], [6.74, 3.72, 45.3], [6.53, 0.68, 45.3], [6.55, 11.29, 43.85], [6.63, 2.2, 43.85], [3.26, 3.72, 43.85], [1.4, 0.69, 43.85], [0.09, 11.19, 43.85], [4.4, 11.4, 43.85], [0.17, 2.31, 43.85], [4.49, 2.09, 43.85], [6.53, 0.69, 42.4], [6.74, 3.72, 42.4], [4.5, 0.69, 42.29], [0.11, 9.78, 42.29], [2.46, 0.69, 42.18], [2.15, 9.78, 42.18], [2.33, 2.2, 40.73], [2.25, 11.29, 40.73], [7.6, 0.69, 40.73], [5.62, 9.78, 40.73], [4.48, 2.09, 40.73], [0.18, 2.31, 40.73], [4.39, 11.4, 40.73], [0.1, 11.18, 40.73], [2.15, 9.78, 39.29], [2.46, 0.69, 39.29], [0.11, 9.78, 39.17], [4.5, 0.69, 39.17], [6.68, 9.78, 39.06], [6.53, 0.68, 39.06], [6.55, 11.29, 37.65], [6.63, 2.2, 37.64], [3.18, 9.77, 37.6], [1.42, 0.69, 37.61], [0.1, 11.18, 37.61], [4.39, 11.39, 37.63], [0.18, 2.3, 37.62], [4.48, 2.08, 37.62], [6.53, 0.68, 36.23], [6.77, 3.73, 36.2], [4.49, 0.66, 36.08], [0.12, 9.79, 36.06], [2.46, 0.65, 35.92], [2.14, 9.77, 35.9], [2.44, 2.17, 34.49], [2.33, 11.28, 34.35], [7.53, 0.7, 34.57], [5.58, 9.77, 34.6], [4.6, 2.12, 34.56], [0.15, 2.26, 34.55], [4.49, 11.38, 34.51], [-0.01, 11.2, 34.51], [1.93, 9.74, 33.08], [2.77, 0.71, 33.09], [-0.05, 9.87, 32.98], [4.74, 0.73, 32.98], [6.82, 3.82, 32.89], [6.66, 0.73, 32.86], [6.61, 5.23, 55.99], [6.58, 8.26, 56.0], [3.73, 3.7, 55.8], [0.87, 6.76, 55.8], [8.53, 5.19, 56.23], [4.69, 5.27, 56.22], [8.5, 8.31, 56.23], [4.66, 8.21, 56.23], [6.47, 6.75, 54.69], [6.75, 3.71, 54.69], [4.4, 6.74, 54.85], [0.2, 3.72, 54.85], [2.38, 6.75, 54.65], [2.23, 3.71, 54.65], [2.28, 8.26, 53.14], [2.3, 5.23, 53.15], [7.62, 6.74, 53.11], [5.6, 3.72, 53.11], [4.37, 8.14, 53.2], [0.17, 8.38, 53.2], [4.4, 5.35, 53.2], [0.21, 5.12, 53.2], [2.2, 3.72, 51.73], [2.4, 6.75, 51.73], [0.16, 3.72, 51.64], [4.44, 6.75, 51.64], [6.74, 3.72, 51.53], [6.48, 6.75, 51.53], [6.61, 5.23, 50.09], [6.58, 8.26, 50.08], [3.26, 3.72, 50.09], [1.34, 6.75, 50.09], [0.15, 5.13, 50.08], [4.46, 5.34, 50.08], [0.11, 8.37, 50.08], [4.44, 8.15, 50.08], [6.48, 6.75, 48.64], [6.68, 9.78, 48.64], [4.44, 6.75, 48.53], [0.11, 9.78, 48.53], [2.4, 6.75, 48.42], [2.15, 9.78, 48.42], [2.27, 8.26, 46.97], [2.3, 5.23, 46.97], [7.54, 6.75, 46.97], [5.68, 3.72, 46.97], [4.43, 8.16, 46.97], [0.12, 8.37, 46.97], [4.45, 5.34, 46.97], [0.16, 5.12, 46.97], [2.2, 3.72, 45.52], [2.4, 6.75, 45.52], [0.16, 3.72, 45.41], [4.44, 6.75, 45.41], [6.68, 9.78, 45.3], [6.48, 6.75, 45.3], [6.61, 5.23, 43.85], [6.58, 8.26, 43.85], [3.21, 9.78, 43.85], [1.34, 6.75, 43.85], [0.15, 5.13, 43.85], [4.46, 5.34, 43.85], [0.11, 8.37, 43.85], [4.44, 8.15, 43.85], [6.48, 6.75, 42.4], [6.68, 9.78, 42.4], [4.44, 6.75, 42.29], [0.16, 3.72, 42.29], [2.4, 6.75, 42.18], [2.2, 3.72, 42.18], [2.27, 8.26, 40.73], [2.3, 5.23, 40.73], [7.54, 6.75, 40.73], [5.68, 3.72, 40.73], [4.43, 8.16, 40.73], [0.12, 8.37, 40.73], [4.45, 5.34, 40.73], [0.16, 5.12, 40.73], [2.2, 3.72, 39.29], [2.4, 6.75, 39.29], [0.16, 3.72, 39.17], [4.44, 6.75, 39.17], [6.74, 3.72, 39.06], [6.48, 6.75, 39.06], [6.61, 5.24, 37.64], [6.58, 8.26, 37.63], [3.27, 3.7, 37.65], [1.35, 6.76, 37.63], [0.15, 5.13, 37.63], [4.45, 5.35, 37.61], [0.11, 8.37, 37.6], [4.43, 8.16, 37.6], [6.45, 6.75, 36.17], [6.69, 9.78, 36.19], [4.41, 6.76, 36.05], [0.21, 3.71, 36.09], [2.38, 6.78, 35.94], [2.23, 3.71, 35.98], [2.16, 8.24, 34.43], [2.31, 5.23, 34.49], [7.55, 6.68, 34.58], [5.64, 3.79, 34.63], [4.48, 8.16, 34.46], [-0.04, 8.38, 34.44], [4.45, 5.37, 34.47], [0.14, 5.1, 34.5], [2.16, 3.68, 33.21], [2.42, 6.74, 33.11], [0.22, 3.6, 33.04], [4.37, 6.84, 32.9], [6.54, 9.53, 32.72], [6.4, 6.39, 32.86]], "relaxed_positions_A": [[2.31, 10.37, 7.77], [2.38, 4.96, 7.93], [3.85, 12.05, 8.62], [3.94, 3.3, 8.76], [0.33, 7.64, 8.82], [2.53, 1.57, 9.76], [1.75, 9.35, 9.85], [1.75, 6.02, 9.97], [0.17, 11.0, 10.68], [0.22, 4.33, 10.85], [4.12, 7.92, 12.75], [4.18, 1.18, 13.04], [2.62, 6.2, 13.6], [2.61, 2.86, 13.82], [1.81, 10.65, 13.87], [4.01, 4.59, 14.83], [0.4, 8.92, 14.87], [0.52, 0.13, 15.09], [1.97, 7.25, 15.65], [2.02, 1.86, 15.94], [2.17, 10.26, 17.75], [2.23, 4.88, 18.03], [3.68, 11.99, 18.59], [3.8, 3.2, 18.81], [0.18, 7.53, 18.86], [2.39, 1.47, 19.82], [1.59, 9.26, 19.86], [1.58, 5.93, 20.08], [0.02, 10.94, 20.65], [0.07, 4.2, 20.93], [4.12, 7.92, 22.74], [4.18, 1.18, 23.02], [2.62, 6.2, 23.58], [2.61, 2.86, 23.8], [1.81, 10.65, 23.85], [4.01, 4.59, 24.81], [0.4, 8.92, 24.86], [0.52, 0.13, 25.07], [1.97, 7.25, 25.64], [2.02, 1.86, 25.92], [2.45, 10.14, 27.9], [2.78, 5.22, 28.12], [3.94, 12.0, 28.61], [4.38, 3.58, 28.96], [0.31, 7.59, 29.45], [2.57, 1.49, 29.41], [1.93, 9.36, 30.11], [1.95, 5.96, 30.24], [0.44, 11.26, 30.76], [0.71, 3.82, 30.46], [6.62, 10.37, 7.77], [6.69, 4.96, 7.93], [8.16, 12.05, 8.62], [8.25, 3.3, 8.76], [4.64, 7.64, 8.82], [6.84, 1.57, 9.76], [6.05, 9.35, 9.85], [6.05, 6.02, 9.97], [4.48, 11.0, 10.68], [4.52, 4.33, 10.85], [8.43, 7.92, 12.75], [8.48, 1.18, 13.04], [6.92, 6.2, 13.6], [6.91, 2.86, 13.82], [6.11, 10.65, 13.87], [8.32, 4.59, 14.83], [4.71, 8.92, 14.87], [4.82, 0.13, 15.09], [6.28, 7.25, 15.65], [6.33, 1.86, 15.94], [6.48, 10.26, 17.75], [6.53, 4.88, 18.03], [7.99, 11.99, 18.59], [8.1, 3.2, 18.81], [4.49, 7.53, 18.86], [6.7, 1.47, 19.82], [5.9, 9.26, 19.86], [5.89, 5.93, 20.08], [4.33, 10.94, 20.65], [4.38, 4.2, 20.93], [8.43, 7.92, 22.74], [8.48, 1.18, 23.02], [6.92, 6.2, 23.58], [6.91, 2.86, 23.8], [6.11, 10.65, 23.85], [8.32, 4.59, 24.81], [4.71, 8.92, 24.86], [4.82, 0.13, 25.07], [6.28, 7.25, 25.64], [6.33, 1.86, 25.92], [6.56, 10.12, 27.94], [6.43, 5.02, 28.28], [7.97, 11.82, 28.44], [7.94, 3.27, 28.35], [4.77, 7.63, 30.45], [6.78, 1.53, 29.6], [6.21, 9.56, 30.85], [6.55, 5.04, 31.6], [4.31, 11.09, 30.91], [4.31, 4.03, 31.39], [6.56, 11.28, 55.98], [6.64, 2.18, 55.99], [3.68, 9.75, 55.79], [0.93, 0.68, 55.8], [8.48, 11.23, 56.22], [4.63, 11.32, 56.22], [8.56, 2.23, 56.22], [4.72, 2.14, 56.23], [6.52, 0.67, 54.69], [6.7, 9.76, 54.69], [4.46, 0.67, 54.84], [0.15, 9.76, 54.84], [2.43, 0.67, 54.65], [2.17, 9.76, 54.64], [2.33, 2.19, 53.14], [2.25, 11.28, 53.14], [7.67, 0.66, 53.11], [5.55, 9.77, 53.11], [4.43, 2.07, 53.2], [0.23, 2.3, 53.19], [4.34, 11.39, 53.19], [0.15, 11.16, 53.19], [2.15, 9.76, 51.72], [2.46, 0.67, 51.72], [0.11, 9.76, 51.64], [4.5, 0.67, 51.64], [6.68, 9.76, 51.53], [6.54, 0.67, 51.53], [6.56, 11.28, 50.08], [6.64, 2.19, 50.08], [3.21, 9.76, 50.08], [1.4, 0.67, 50.08], [0.09, 11.17, 50.08], [4.4, 11.38, 50.08], [0.17, 2.29, 50.08], [4.49, 2.08, 50.08], [6.54, 0.67, 48.63], [6.74, 3.7, 48.63], [4.5, 0.67, 48.52], [0.17, 3.7, 48.52], [2.46, 0.67, 48.41], [2.2, 3.7, 48.41], [2.33, 2.19, 46.96], [2.25, 11.28, 46.96], [7.6, 0.67, 46.96], [5.62, 9.76, 46.96], [4.48, 2.08, 46.96], [0.18, 2.29, 46.96], [4.39, 11.39, 46.96], [0.11, 11.17, 46.96], [2.15, 9.76, 45.52], [2.46, 0.67, 45.52], [0.11, 9.76, 45.4], [4.5, 0.67, 45.41], [6.74, 3.7, 45.29], [6.54, 0.67, 45.29], [6.56, 11.28, 43.85], [6.64, 2.19, 43.85], [3.26, 3.7, 43.85], [1.4, 0.67, 43.85], [0.09, 11.17, 43.85], [4.4, 11.38, 43.85], [0.17, 2.29, 43.85], [4.49, 2.08, 43.85], [6.54, 0.67, 42.4], [6.74, 3.7, 42.4], [4.5, 0.67, 42.29], [0.11, 9.76, 42.29], [2.46, 0.67, 42.18], [2.15, 9.76, 42.18], [2.33, 2.19, 40.73], [2.25, 11.28, 40.73], [7.6, 0.67, 40.73], [5.62, 9.76, 40.73], [4.48, 2.08, 40.73], [0.18, 2.29, 40.73], [4.39, 11.39, 40.73], [0.11, 11.17, 40.73], [2.15, 9.76, 39.28], [2.46, 0.67, 39.28], [0.11, 9.76, 39.17], [4.5, 0.67, 39.17], [6.68, 9.76, 39.06], [6.54, 0.67, 39.06], [6.56, 11.28, 37.64], [6.64, 2.19, 37.63], [3.19, 9.75, 37.6], [1.41, 0.67, 37.6], [0.11, 11.16, 37.61], [4.39, 11.37, 37.63], [0.18, 2.29, 37.63], [4.49, 2.07, 37.62], [6.53, 0.66, 36.24], [6.78, 3.72, 36.2], [4.49, 0.65, 36.08], [0.12, 9.77, 36.05], [2.47, 0.64, 35.92], [2.14, 9.76, 35.9], [2.45, 2.16, 34.49], [2.33, 11.27, 34.34], [7.54, 0.68, 34.57], [5.58, 9.77, 34.59], [4.61, 2.11, 34.57], [0.15, 2.25, 34.56], [4.49, 11.38, 34.51], [-0.01, 11.17, 34.5], [1.94, 9.72, 33.08], [2.77, 0.71, 33.08], [-0.04, 9.85, 32.96], [4.74, 0.72, 32.97], [6.82, 3.78, 32.9], [6.67, 0.7, 32.86], [6.61, 5.22, 55.98], [6.58, 8.25, 55.99], [3.74, 3.69, 55.79], [0.87, 6.74, 55.8], [8.53, 5.17, 56.22], [4.69, 5.26, 56.22], [8.5, 8.29, 56.22], [4.66, 8.2, 56.23], [6.47, 6.73, 54.69], [6.75, 3.7, 54.69], [4.41, 6.73, 54.84], [0.2, 3.7, 54.84], [2.38, 6.73, 54.65], [2.23, 3.7, 54.64], [2.28, 8.25, 53.14], [2.3, 5.22, 53.14], [7.62, 6.72, 53.11], [5.6, 3.71, 53.11], [4.38, 8.13, 53.2], [0.18, 8.36, 53.19], [4.4, 5.33, 53.19], [0.21, 5.1, 53.19], [2.21, 3.7, 51.72], [2.4, 6.73, 51.72], [0.16, 3.7, 51.64], [4.44, 6.73, 51.64], [6.74, 3.7, 51.53], [6.48, 6.73, 51.53], [6.61, 5.22, 50.08], [6.58, 8.25, 50.08], [3.26, 3.7, 50.08], [1.35, 6.73, 50.08], [0.15, 5.11, 50.08], [4.46, 5.32, 50.08], [0.11, 8.36, 50.08], [4.44, 8.14, 50.08], [6.48, 6.73, 48.63], [6.69, 9.76, 48.63], [4.44, 6.73, 48.52], [0.11, 9.76, 48.52], [2.41, 6.73, 48.41], [2.15, 9.76, 48.41], [2.28, 8.25, 46.96], [2.3, 5.22, 46.96], [7.54, 6.73, 46.96], [5.68, 3.7, 46.96], [4.43, 8.14, 46.96], [0.13, 8.35, 46.96], [4.45, 5.32, 46.96], [0.16, 5.11, 46.96], [2.2, 3.7, 45.52], [2.41, 6.73, 45.52], [0.16, 3.7, 45.4], [4.44, 6.73, 45.41], [6.68, 9.76, 45.29], [6.48, 6.73, 45.29], [6.61, 5.22, 43.85], [6.58, 8.25, 43.85], [3.21, 9.76, 43.85], [1.35, 6.73, 43.85], [0.15, 5.11, 43.85], [4.46, 5.32, 43.85], [0.11, 8.36, 43.85], [4.44, 8.14, 43.85], [6.48, 6.73, 42.4], [6.69, 9.76, 42.4], [4.44, 6.73, 42.29], [0.17, 3.7, 42.29], [2.41, 6.73, 42.18], [2.2, 3.7, 42.18], [2.28, 8.25, 40.73], [2.3, 5.22, 40.73], [7.54, 6.73, 40.73], [5.68, 3.7, 40.73], [4.43, 8.14, 40.73], [0.13, 8.35, 40.73], [4.45, 5.32, 40.73], [0.16, 5.11, 40.73], [2.2, 3.7, 39.28], [2.41, 6.73, 39.28], [0.16, 3.7, 39.17], [4.44, 6.73, 39.17], [6.74, 3.7, 39.06], [6.48, 6.73, 39.06], [6.61, 5.22, 37.63], [6.58, 8.25, 37.62], [3.29, 3.69, 37.64], [1.34, 6.75, 37.62], [0.16, 5.11, 37.62], [4.46, 5.34, 37.6], [0.12, 8.36, 37.6], [4.43, 8.14, 37.6], [6.45, 6.73, 36.17], [6.69, 9.76, 36.18], [4.41, 6.74, 36.04], [0.21, 3.69, 36.09], [2.38, 6.76, 35.95], [2.23, 3.69, 35.99], [2.17, 8.23, 34.43], [2.32, 5.21, 34.49], [7.56, 6.66, 34.57], [5.64, 3.77, 34.63], [4.49, 8.14, 34.46], [-0.04, 8.37, 34.45], [4.46, 5.36, 34.48], [0.14, 5.08, 34.5], [2.17, 3.66, 33.22], [2.43, 6.72, 33.11], [0.22, 3.57, 33.03], [4.38, 6.83, 32.89], [6.54, 9.52, 32.72], [6.42, 6.37, 32.85]], "largest_force_eV_per_A": 0.073}, "notes_on_the_results": {"warnings": ["The joined cell has rearranged, moving an atom of As in As₂Se₃ by 1.9 Å, and another search could end elsewhere.", "The crystals have begun to react or mix, and the values include that. These atoms have lost at least half of their shortest bonds to their own crystal, and are bonded to the other: 1 Se of As₂Se₃ (from As to Sn) and 1 As of As₂Se₃ (from Se to O)."]}, "run_times": ["structure search with the learned potential PET-MAD and D3 (324 atoms): 1,242 s on 16 vCPUs (Intel Xeon).", "r²SCAN+rVV10 potentials and edges of a bulk crystal in our DFT code, 2 runs (14 to 20 atoms): 7 to 10 s each on 16 vCPUs (AMD EPYC).", "HSE06 band edges of a bulk crystal in our DFT code, 2 runs (14 to 20 atoms): 15 to 35 s each on 16 vCPUs (AMD EPYC).", "r²SCAN+rVV10 relaxation of a slab in our DFT code, 5 runs (100 to 324 atoms): 124 to 1,816 s each on 16 vCPUs (AMD EPYC).", "r²SCAN+rVV10 single point of a slab in our DFT code, 2 runs (324 atoms): 970 to 1,215 s each on 60 vCPUs (AMD EPYC).", "r²SCAN+rVV10 single point of a slab in our DFT code, 3 runs (100 to 224 atoms): 215 to 532 s each on 16 vCPUs (AMD EPYC, Intel Xeon)."]}